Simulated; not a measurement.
{"fragment": "ScI", "formula": "ScI", "covered_by": "N*, about 12.1 a nm²", "face": "Al₃Sc(111)", "about": "Part of a network of reactions for the thermal atomic layer deposition of Al3Sc on itself. The slab was cut from the crystal at rev-vdW-DF2's lattice (a = 4.094 Å), and is 7.3 Å thick, with its lowest 50% of atoms held and Al and Sc outermost. In rev-vdW-DF2 it had the lowest surface energy of 9 endings of 5 low-index faces that aren't polar, each in its smallest cell, at chemical potentials midway between those of the film's equilibria with its two neighbouring solids. In rev-vdW-DF2's tests of this slab with Cl, CO and an adatom, a finer k-mesh than the energies' moved an energy of adsorption by up to 0.03 eV (2.3%), a wider cell (where the site was the same) by 0.04 eV (2.8%), and more held layers by 0.11 eV (7.6%), where the percentages are of those energies' mean size.", "method": "Plane-wave PAW DFT. rev-vdW-DF2 made the structures and vibrations, from starts that learned potentials proposed, and r²SCAN+rVV10, optB88-vdW and RPBE are single points on those structures. optB88-vdW is close kin to rev-vdW-DF2, so their agreement shows little. RPBE has no dispersion, so it binds large fragments too weakly, to the slab and to each other. A star marks what is adsorbed. Energies are electronic, with no zero-point energy unless they say so. PET-MAD ran with D3 dispersion.", "no_result": "In DFT no start left it on the surface with the layer and the slab whole, and with no bond to a spectator that would count here as another species. That doesn't show that it can't bind.", "run_times": ["a search for a fragment's layers with the learned potential PET-MAD (84 atoms): 2,096 s on 16 vCPUs (AMD EPYC).", "anneals by molecular dynamics, and relaxations with a learned potential, and not DFT (78 atoms): 78 s on one shared H100.", "relaxations with a learned potential, and not DFT, 2 runs (78 to 80 atoms): 1 s each on one shared H100.", "rev-vdW-DF2 relaxation of a slab, 9 runs (78 to 80 atoms): 49 to 292 s each on 16 vCPUs (AMD EPYC, Intel Xeon).", "rev-vdW-DF2 single point on a slab, with a search for lower electronic states, 3 runs (78 atoms): 13 to 214 s each on 16 vCPUs (AMD EPYC).", "a search for a fragment's poses with the learned potential PET-MAD (66 atoms): 146 s on 16 vCPUs (AMD EPYC).", "a search for a fragment's poses among spectators with the learned potential PET-MAD (80 atoms): 391 s on 16 vCPUs (Intel Xeon).", "r²SCAN+rVV10 single point on a slab, with a search for lower electronic states (78 atoms): 238 s on 16 vCPUs (Intel Xeon).", "optB88-vdW single point on a slab, with a search for lower electronic states (78 atoms): 77 s on 16 vCPUs (Intel Xeon).", "RPBE single point on a slab, with a search for lower electronic states (78 atoms): 22 s on 16 vCPUs (AMD EPYC)."]}